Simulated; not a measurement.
{"series": "Ordered monolayers: R = 1H,1H,2H,2H-perfluorodecyl; bare Ag(111); 2.78 molecules per nm²", "what_changes": "the head", "about": "These values are gathered from the members' own records, and the series may have further members that aren't given here. A pair of members is compared in the methods that have both. The methods disagree on it if two put it in opposite orders, each by more than any stated margin, and it's otherwise too close to tell if one is within that margin. Signs are counted likewise. A percentage is null where the mean size is within the margin. Agreement between methods doesn't show that they're right.", "quantities": [{"quantity": "the energy of the equation, per molecule, in eV", "methods_and_checks": ["Plane-wave PAW DFT in VASP 6.6.1, at 0 K with no vibrations. rev-vdW-DF2 relaxed the structures, and r²SCAN+rVV10, optB88-vdW and BEEF-vdW are single points on those. These calculations missed our marks against measured monolayers, as their changes of work function are off by 69 to 87%, mostly too negative, and their energies are unchecked. A second, harder search of 55 random layers found a packing over 0.1 eV lower for 3 of them, by up to 0.3 eV (16%). It moved their changes of work function, which depend strongly on the packing, by about 0.14 eV (12%) on average, and by up to 1.6 eV."], "members": [{"member": "R–COOH → RCOO* + ½ H₂", "rev-vdW-DF2": -0.87, "r²SCAN+rVV10": -1.27, "optB88-vdW": -1.45, "BEEF-vdW": -0.92}, {"member": "R–C≡CH → RCC* + ½ H₂", "rev-vdW-DF2": -0.71, "r²SCAN+rVV10": -1.06, "optB88-vdW": -1.17, "BEEF-vdW": -0.53}, {"member": "R–NH₂ → RNH₂*", "rev-vdW-DF2": -1.21, "r²SCAN+rVV10": -1.56, "optB88-vdW": -1.77, "BEEF-vdW": -1.07}, {"member": "R–OH → RO* + ½ H₂", "rev-vdW-DF2": -0.44, "r²SCAN+rVV10": -0.8, "optB88-vdW": -0.99, "BEEF-vdW": -0.4}, {"member": "R–PO(OH)₂ → RPO₃* + H₂", "rev-vdW-DF2": -0.52, "r²SCAN+rVV10": -1.05, "optB88-vdW": -1.16, "BEEF-vdW": -0.44}, {"member": "R–PO(OH)₂ → RPO₃H* + ½ H₂", "rev-vdW-DF2": -1.69, "r²SCAN+rVV10": -2.15, "optB88-vdW": -2.32, "BEEF-vdW": -1.6}, {"member": "R–SH → RS* + ½ H₂", "rev-vdW-DF2": -1.35, "r²SCAN+rVV10": -1.74, "optB88-vdW": -1.87, "BEEF-vdW": -1.16}, {"member": "R–SO₃H → RSO₃* + ½ H₂", "rev-vdW-DF2": -1.48, "r²SCAN+rVV10": -1.97, "optB88-vdW": -2.09, "BEEF-vdW": -1.5}], "agreement": {"margin": 0.1, "all methods": {"on_each_member's_sign": {"agree": 8, "disagree": 0}, "on_each_pair's_order": {"agree": 24, "disagree": 0, "too_close_to_tell": 4}}, "r²SCAN+rVV10 against rev-vdW-DF2": {"on_each_member's_sign": {"agree": 8, "disagree": 0}, "on_each_pair's_order": {"agree": 26, "disagree": 0, "too_close_to_tell": 2}, "mean_difference": -0.416, "mean_absolute_difference_as_percent_of_the_mean_size": 40.3, "mean_absolute_difference_in_changes_between_members_as_percent_of_their_mean_size": 14.4}, "optB88-vdW against rev-vdW-DF2": {"on_each_member's_sign": {"agree": 8, "disagree": 0}, "on_each_pair's_order": {"agree": 25, "disagree": 0, "too_close_to_tell": 3}, "mean_difference": -0.569, "mean_absolute_difference_as_percent_of_the_mean_size": 55.0, "mean_absolute_difference_in_changes_between_members_as_percent_of_their_mean_size": 12.7}, "BEEF-vdW against rev-vdW-DF2": {"on_each_member's_sign": {"agree": 8, "disagree": 0}, "on_each_pair's_order": {"agree": 24, "disagree": 0, "too_close_to_tell": 4}, "mean_difference": 0.0812, "mean_absolute_difference_as_percent_of_the_mean_size": 9.6, "mean_absolute_difference_in_changes_between_members_as_percent_of_their_mean_size": 18.9}}}, {"quantity": "the change of work function, in eV", "methods_and_checks": ["Plane-wave PAW DFT in VASP 6.6.1, at 0 K with no vibrations. rev-vdW-DF2 relaxed the structures, and r²SCAN+rVV10, optB88-vdW and BEEF-vdW are single points on those. These calculations missed our marks against measured monolayers, as their changes of work function are off by 69 to 87%, mostly too negative, and their energies are unchecked. A second, harder search of 55 random layers found a packing over 0.1 eV lower for 3 of them, by up to 0.3 eV (16%). It moved their changes of work function, which depend strongly on the packing, by about 0.14 eV (12%) on average, and by up to 1.6 eV."], "members": [{"member": "R–COOH → RCOO* + ½ H₂", "rev-vdW-DF2": 1.25, "r²SCAN+rVV10": 1.29, "optB88-vdW": 1.29, "BEEF-vdW": 1.43}, {"member": "R–C≡CH → RCC* + ½ H₂", "rev-vdW-DF2": 0.27, "r²SCAN+rVV10": 0.29, "optB88-vdW": 0.31, "BEEF-vdW": 0.42}, {"member": "R–NH₂ → RNH₂*", "rev-vdW-DF2": -0.95, "r²SCAN+rVV10": -0.94, "optB88-vdW": -0.94, "BEEF-vdW": -0.85}, {"member": "R–OH → RO* + ½ H₂", "rev-vdW-DF2": -0.09, "r²SCAN+rVV10": -0.04, "optB88-vdW": -0.08, "BEEF-vdW": 0.05}, {"member": "R–PO(OH)₂ → RPO₃* + H₂", "rev-vdW-DF2": 1.96, "r²SCAN+rVV10": 2.11, "optB88-vdW": 2.02, "BEEF-vdW": 2.21}, {"member": "R–PO(OH)₂ → RPO₃H* + ½ H₂", "rev-vdW-DF2": 0.92, "r²SCAN+rVV10": 0.95, "optB88-vdW": 0.95, "BEEF-vdW": 1.09}, {"member": "R–SH → RS* + ½ H₂", "rev-vdW-DF2": 0.39, "r²SCAN+rVV10": 0.46, "optB88-vdW": 0.42, "BEEF-vdW": 0.56}, {"member": "R–SO₃H → RSO₃* + ½ H₂", "rev-vdW-DF2": 0.92, "r²SCAN+rVV10": 0.95, "optB88-vdW": 0.95, "BEEF-vdW": 1.12}], "agreement": {"margin": 0.3, "all methods": {"on_each_member's_sign": {"agree": 6, "disagree": 0, "too_close_to_tell": 2}, "on_each_pair's_order": {"agree": 26, "disagree": 0, "too_close_to_tell": 2}}, "r²SCAN+rVV10 against rev-vdW-DF2": {"on_each_member's_sign": {"agree": 6, "disagree": 0, "too_close_to_tell": 2}, "on_each_pair's_order": {"agree": 26, "disagree": 0, "too_close_to_tell": 2}, "mean_difference": 0.05, "mean_absolute_difference_as_percent_of_the_mean_size": 5.9, "mean_absolute_difference_in_changes_between_members_as_percent_of_their_mean_size": 4.4}, "optB88-vdW against rev-vdW-DF2": {"on_each_member's_sign": {"agree": 6, "disagree": 0, "too_close_to_tell": 2}, "on_each_pair's_order": {"agree": 26, "disagree": 0, "too_close_to_tell": 2}, "mean_difference": 0.0312, "mean_absolute_difference_as_percent_of_the_mean_size": 3.7, "mean_absolute_difference_in_changes_between_members_as_percent_of_their_mean_size": 1.8}, "BEEF-vdW against rev-vdW-DF2": {"on_each_member's_sign": {"agree": 6, "disagree": 0, "too_close_to_tell": 2}, "on_each_pair's_order": {"agree": 26, "disagree": 0, "too_close_to_tell": 2}, "mean_difference": 0.17, "mean_absolute_difference_as_percent_of_the_mean_size": 20.1, "mean_absolute_difference_in_changes_between_members_as_percent_of_their_mean_size": 4.9}}}]}